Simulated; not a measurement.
{"material": "I-42d SiO₂(110) on P-3m1 GeSb₄Te₇(0001)", "family": "junctions of semiconductors and insulators", "design": {"substrate": "GeSb4Te7", "film": "SiO2 I-42d", "fit": 1}, "method": "Our DFT code. r²SCAN+rVV10 with PAW at 480 eV and a dipole correction, on two stoichiometric slabs that meet at one interface, in vacuum. A metal's slab is about 12 Å thick, and another's about 18 to 22 Å, or less in the densest crystals. The learned potential PET-MAD, with D3, thins the strained film, relaxes each slab's far face, and searches the placings of a few stored endings. It moves a magnetic metal, and some other magnets, only as a whole, and those thin as a usual metal does. For up to three pairs of endings, DFT then relaxes up to 6 Å on each side of the interface, with the rest of the film rigid, and the same atoms of each slab alone. The values are those of the pair with the highest work of separation less the cost of its two cuts, which is the potential's less what the bare slabs gain in DFT. Band edges are the unstrained bulk crystals' in HSE06, plus spin–orbit shifts from r²SCAN in VASP where an element is as heavy as Cu (in a magnet, only with Se, Br, Te or I). They are lined up by the atoms' potentials in each slab's middle, and followed to the interface along any field there. Where a metal's carriers enter r²SCAN's own bands, they are read just behind the relaxed atoms. The crystals were relaxed once beforehand in VASP's r²SCAN+rVV10, and PET-MAD ranked their faces.", "check_against_measurements": {"summary": "The valence offsets were compared with published measurements on 103 pairs, whatever face was measured, and the conduction offsets on 40, many of them derived from measured gaps. They were 0.91 and 0.93 eV off (root mean square). Half of the valence offsets were within 0.38 eV, but 19 missed by over 1 eV, and the worst by 3.9 eV. Sorted afterwards, those with a face that is said to be made neutral by a partly filled plane, or with a warning of a field, did no better than predicting no change, and those with a gap of over 6 eV were about 1.2 eV off. The work and the dipole are unchecked. About a fifth of the library was added after this comparison: most of its magnets, ordered alloys and semimetals, every crystal of over 24 atoms, and those with Pr, Nd or a noble gas.", "properties": {"valence offset": {"bar": "missed, with a mean error in a change of 0.92 eV, against a bar of 0.35 and 1.76 for predicting no change", "least_change_taken_as_resolved": "0.95 eV"}, "conduction offset": {"bar": "missed, with a mean error in a change of 0.70 eV, against a bar of 0.35 and 1.42 for predicting no change", "least_change_taken_as_resolved": "0.95 eV"}}}, "known_limit": "Our DFT code often warns that a k-mesh, which is shifted off Γ, lacks the crystal's symmetry. For 107 bulk crystals with that warning, the HSE06 gaps were within 0.1 eV of VASP's. Its effect on the slabs is untested.", "no_result": "The electrons did not reach self-consistency.", "run_times": ["r²SCAN+rVV10 potentials and edges of a bulk crystal in our DFT code, 2 runs (6 to 12 atoms): 6 to 17 s each on 16 vCPUs (AMD EPYC).", "HSE06 band edges of a bulk crystal in our DFT code, 2 runs (6 to 12 atoms): 8 to 36 s each on 16 vCPUs (AMD EPYC).", "a step, with no result: 393 s on 16 vCPUs (AMD EPYC).", "structure search with the learned potential PET-MAD and D3 (159 atoms): 536 s on 16 vCPUs (AMD EPYC)."]}